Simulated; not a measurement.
{"series": "Diffusion of Ge along grain boundaries of Cu (fcc)", "what_changes": "the boundary", "about": "These values are gathered from the members' own records, and the series may have further members that aren't given here. A pair of members is compared in the methods that have both. The methods disagree on it if two put it in opposite orders, each by more than any stated margin, and it's otherwise too close to tell if one is within that margin. Signs are counted likewise. A percentage is null where the mean size is within the margin. Agreement between methods doesn't show that they're right.", "quantities": [{"quantity": "activation energy in the easiest direction, in eV", "methods_and_checks": ["r²SCAN forms and saddles in the DFT code, from a learned potential's search, with the other methods as single points on those structures, scaled to their own lattices. They're at 0 K, with one defect in a small periodic cell. Each activation energy counts from the lowest state in its own cell, so a boundary that binds the mover can have a higher one than the crystal and still carry more. H, B, C, N and O were made to travel only as interstitials. This sort missed its lab check, of activation energies in metals. Differences between guests in one metal were off by 0.41 eV, or 148% of their measured size. Differences between metals' self-diffusion were off by 0.50 eV, or 54% of their measured size. Most guests' measurements are of the triple product, which includes segregation, and were compared with the route's top over the guest in the perfect crystal. The median of three of our higher-energy boundaries stood for a polycrystal. Each was taken in its easiest direction, though a real polycrystal needs the harder ones too."], "members": [{"member": "Σ3 (111)[1-10] symmetric tilt boundary", "r²SCAN": 1.76, "PBEsol": 1.88, "RPBE": 1.51}, {"member": "Σ11 (113)[1-10] symmetric tilt boundary", "r²SCAN": 1.24, "PBEsol": 1.33, "RPBE": 1.06}, {"member": "Σ9 (221)[1-10] symmetric tilt boundary", "r²SCAN": 1.0, "PBEsol": 1.02, "RPBE": 0.83}, {"member": "Σ5 (310)[001] symmetric tilt boundary", "r²SCAN": 0.83, "PBEsol": 0.81, "RPBE": 0.7}, {"member": "Σ5 (210)[001] symmetric tilt boundary", "r²SCAN": 0.92, "PBEsol": 0.94, "RPBE": 0.8}], "agreement": {"margin": 0.05, "all methods": {"on_each_member's_sign": {"agree": 5, "disagree": 0}, "on_each_pair's_order": {"agree": 9, "disagree": 0, "too_close_to_tell": 1}}, "PBEsol against r²SCAN": {"on_each_member's_sign": {"agree": 5, "disagree": 0}, "on_each_pair's_order": {"agree": 10, "disagree": 0}, "mean_difference": 0.046, "mean_absolute_difference_as_percent_of_the_mean_size": 4.7, "mean_absolute_difference_in_changes_between_members_as_percent_of_their_mean_size": 16.1}, "RPBE against r²SCAN": {"on_each_member's_sign": {"agree": 5, "disagree": 0}, "on_each_pair's_order": {"agree": 9, "disagree": 0, "too_close_to_tell": 1}, "mean_difference": -0.17, "mean_absolute_difference_as_percent_of_the_mean_size": 14.8, "mean_absolute_difference_in_changes_between_members_as_percent_of_their_mean_size": 14.2}}}, {"quantity": "segregation energy of the lowest state, in eV (negative where it's bound)", "methods_and_checks": ["r²SCAN forms and saddles in the DFT code, from a learned potential's search, with the other methods as single points on those structures, scaled to their own lattices. They're at 0 K, with one defect in a small periodic cell. Each activation energy counts from the lowest state in its own cell, so a boundary that binds the mover can have a higher one than the crystal and still carry more. H, B, C, N and O were made to travel only as interstitials. This sort missed its lab check, of activation energies in metals. Differences between guests in one metal were off by 0.41 eV, or 148% of their measured size. Differences between metals' self-diffusion were off by 0.50 eV, or 54% of their measured size. Most guests' measurements are of the triple product, which includes segregation, and were compared with the route's top over the guest in the perfect crystal. The median of three of our higher-energy boundaries stood for a polycrystal. Each was taken in its easiest direction, though a real polycrystal needs the harder ones too."], "members": [{"member": "Σ3 (111)[1-10] symmetric tilt boundary", "RPBE": 0.0}, {"member": "Σ11 (113)[1-10] symmetric tilt boundary", "r²SCAN": -0.14, "PBEsol": -0.15, "RPBE": -0.11}, {"member": "Σ9 (221)[1-10] symmetric tilt boundary", "r²SCAN": -0.24, "PBEsol": -0.23, "RPBE": -0.19}, {"member": "Σ5 (310)[001] symmetric tilt boundary", "r²SCAN": -0.39, "PBEsol": -0.38, "RPBE": -0.32}, {"member": "Σ5 (210)[001] symmetric tilt boundary", "r²SCAN": -0.42, "PBEsol": -0.41, "RPBE": -0.35}]}, {"quantity": "activation energy in the easiest direction less the perfect crystal's, in eV", "methods_and_checks": ["r²SCAN forms and saddles in the DFT code, from a learned potential's search, with the other methods as single points on those structures, scaled to their own lattices. They're at 0 K, with one defect in a small periodic cell. Each activation energy counts from the lowest state in its own cell, so a boundary that binds the mover can have a higher one than the crystal and still carry more. H, B, C, N and O were made to travel only as interstitials. This sort missed its lab check, of activation energies in metals. Differences between guests in one metal were off by 0.41 eV, or 148% of their measured size. Differences between metals' self-diffusion were off by 0.50 eV, or 54% of their measured size. Most guests' measurements are of the triple product, which includes segregation, and were compared with the route's top over the guest in the perfect crystal. The median of three of our higher-energy boundaries stood for a polycrystal. Each was taken in its easiest direction, though a real polycrystal needs the harder ones too."], "members": [{"member": "Σ3 (111)[1-10] symmetric tilt boundary", "RPBE": 0.0}, {"member": "Σ11 (113)[1-10] symmetric tilt boundary", "r²SCAN": -0.51, "PBEsol": -0.55, "RPBE": -0.45}, {"member": "Σ9 (221)[1-10] symmetric tilt boundary", "r²SCAN": -0.75, "PBEsol": -0.85, "RPBE": -0.68}, {"member": "Σ5 (310)[001] symmetric tilt boundary", "r²SCAN": -0.92, "PBEsol": -1.07, "RPBE": -0.82}, {"member": "Σ5 (210)[001] symmetric tilt boundary", "r²SCAN": -0.83, "PBEsol": -0.94, "RPBE": -0.72}]}, {"quantity": "activation energy of that mover's dilute flux in the easiest direction less the perfect crystal's, in eV (with the segregation energy counted)", "methods_and_checks": ["r²SCAN forms and saddles in the DFT code, from a learned potential's search, with the other methods as single points on those structures, scaled to their own lattices. They're at 0 K, with one defect in a small periodic cell. Each activation energy counts from the lowest state in its own cell, so a boundary that binds the mover can have a higher one than the crystal and still carry more. H, B, C, N and O were made to travel only as interstitials. This sort missed its lab check, of activation energies in metals. Differences between guests in one metal were off by 0.41 eV, or 148% of their measured size. Differences between metals' self-diffusion were off by 0.50 eV, or 54% of their measured size. Most guests' measurements are of the triple product, which includes segregation, and were compared with the route's top over the guest in the perfect crystal. The median of three of our higher-energy boundaries stood for a polycrystal. Each was taken in its easiest direction, though a real polycrystal needs the harder ones too."], "members": [{"member": "Σ3 (111)[1-10] symmetric tilt boundary", "r²SCAN": 0.0}, {"member": "Σ11 (113)[1-10] symmetric tilt boundary", "r²SCAN": -0.66, "PBEsol": -0.7, "RPBE": -0.57}, {"member": "Σ9 (221)[1-10] symmetric tilt boundary", "r²SCAN": -0.99, "PBEsol": -1.09, "RPBE": -0.87}, {"member": "Σ5 (310)[001] symmetric tilt boundary", "r²SCAN": -1.31, "PBEsol": -1.45, "RPBE": -1.14}, {"member": "Σ5 (210)[001] symmetric tilt boundary", "r²SCAN": -1.25, "PBEsol": -1.34, "RPBE": -1.07}]}]}